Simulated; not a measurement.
{"material": "P4/nmm PbClF(001) on P-4m2 CdZnTe₂(001) [zincblende (100)]", "family": "junctions of semiconductors and insulators", "design": {"substrate": "CdZnTe2", "film": "PbClF", "fit": 1}, "method": "One abrupt interface between two stoichiometric slabs in vacuum, at 0 K, with the film strained to the substrate. Indices are on the axes of each space group's standard setting. Each crystal was relaxed beforehand in r²SCAN+rVV10 in VASP. The learned potential PET-MAD ranked its faces and endings, and with D3 chose the arrangement, and but for magnetic metals and some other magnets set the film's thinning and inner displacements and each slab's far face, which DFT holds as they are. r²SCAN+rVV10 in our DFT code (PAW, 480 eV, dipole correction) relaxed up to 6 Å on each side of the interface, and the same atoms of each slab alone, for up to three pairs of endings. The values are those of the pair with the highest work of separation less the cost of its two cuts, which is the potential's less what the bare slabs gain in DFT. Band edges are those of the unstrained bulk crystals in HSE06, plus any spin–orbit shift, lined up by the atoms' potentials in each slab's middle, and followed to the interface along any field there. The spin–orbit shifts of PbClF are HSE06's own, on that build. They're how far the whole zone's edges move, against the mean potential, when the coupling is turned on. The spin–orbit shifts of CdZnTe₂ are from r²SCAN in VASP.", "check_against_measurements": {"summary": "The valence offsets were compared with published measurements on 103 pairs, whatever face was measured, and the conduction offsets on 40, many of them derived from measured gaps. They were 0.91 and 0.93 eV off (root mean square). Half of the valence offsets were within 0.38 eV, but 19 missed by over 1 eV, and the worst by 3.9 eV. Sorted afterwards, those with a face that is said to be made neutral by a partly filled plane, or with a warning of a field, did no better than predicting no change, and those with a gap of over 6 eV were about 1.2 eV off. The work and the dipole are unchecked. About a fifth of the library was added after this comparison: most of its magnets, ordered alloys and semimetals, every crystal of over 24 atoms, and those with Pr, Nd or a noble gas.", "properties": {"valence offset": {"bar": "missed, with a mean error in a change of 0.92 eV, against a bar of 0.35 and 1.76 for predicting no change", "least_change_taken_as_resolved": "0.95 eV"}, "conduction offset": {"bar": "missed, with a mean error in a change of 0.70 eV, against a bar of 0.35 and 1.42 for predicting no change", "least_change_taken_as_resolved": "0.95 eV"}}}, "warnings": ["Under this face, CdZnTe₂'s ordered cell has planes with unlike shares of Cd and Zn, where a random alloy's are alike. So its bare levels and the values belong to this ordering and ending, and needn't be the alloy's.", "CdZnTe₂ is a small ordered cell, which stands for a crystal whose mixed atoms are usually disordered. Its gap and band edges may differ from a random one's by a few tenths of an eV.", "Nothing tests how far the two crystals would react in time, or whether this interface could be grown. Other faces, endings or oxygen contents can give very different values."], "caution": "Some of these results are doubtful; see the notes after them.", "substrate": {"formula": "CdZnTe2", "space_group": "P-4m2", "lattice_lengths_A": [4.431, 4.431, 6.381], "face": "(001)", "cells_in_the_ending": 2, "outer_planes_before_relaxing": "Zn, Te₂ at 1.5 Å", "on_the_relaxed_bare_face": "each element's outermost atom lies at a depth of 0.0 Å for Zn, 0.0 Å for Te and 1.8 Å for Cd", "hse06_gap_eV": 1.53, "r2scan_rvv10_gap_without_spin_orbit_coupling_eV": 1.36, "spin_orbit_coupling_included": true, "bare_ionisation_energy_eV": 5.2, "bare_electron_affinity_eV": 3.67}, "film": {"formula": "PbClF", "space_group": "P4/nmm", "lattice_lengths_A": [4.088, 4.088, 7.194], "face": "(001)", "cells_in_the_ending": 1, "outer_planes_before_relaxing": "Cl, Pb at 1.0 Å, F₂ at 2.5 Å", "on_the_relaxed_bare_face": "each element's outermost atom lies at a depth of 0.0 Å for Cl, 1.2 Å for Pb and 2.7 Å for F", "note": "The lattice lengths are the unstrained crystal's, and the bare levels the strained film's.", "hse06_gap_eV": 4.19, "r2scan_rvv10_gap_without_spin_orbit_coupling_eV": 3.88, "spin_orbit_coupling_included": true, "bare_ionisation_energy_eV": 8.21, "bare_electron_affinity_eV": 4.02}, "fit": "5 cells of PbClF(001) on 4 of CdZnTe₂(001), with [2-10] along [010], in 78.5 Å² and 154 atoms; the film is strained by −3.0% and −3.0% in the plane and +4.2% along its normal", "values": {"valence_offset_eV": -3.43, "conduction_offset_eV": -0.77, "work_of_separation_J_per_m2": 0.2, "shortest_distance_across_A": 2.78, "interface_dipole_eV": -0.42, "alignment": "staggered (type II), with the lower conduction edge in PbClF and the higher valence edge in CdZnTe₂"}, "standard_errors": {}, "definitions": {"valence_offset_eV": "The film's valence edge less the substrate's.", "conduction_offset_eV": "The film's conduction edge less the substrate's.", "work_of_separation_J_per_m2": "The energy to part the interface into two relaxed slabs, with the film still strained.", "shortest_distance_across_A": "The shortest distance between an atom of the substrate and one of the film.", "interface_dipole_eV": "How far joining raises the film's levels against the substrate's, from where a common vacuum level puts them."}, "search": ["the learned potential PET-MAD, with D3's dispersion, relaxed 32 placings, and has a work of separation of 0.18 J/m² for this one", "CdZnTe₂(001) is made neutral by a partly filled outer plane, and ends, before relaxing and in 2 cells of its face, in Zn, Te₂ at 1.5 Å", "PbClF ends, before relaxing and in one cell of its face, in Cl, Pb at 1.0 Å, F₂ at 2.5 Å", "CdZnTe₂'s indices are on its ordered cell's axes, and its (001) is the (100) face of its parent zincblende"], "other_endings": [], "bonding": "shortest distance across 2.78 Å (Cl–Zn, the film's atom first); contacts within 1.17 times their covalent radii and 0.7 Å of both atoms' shortest: none", "structure": {"cell_A": [[0.0, 8.861, 0.0], [-8.861, 0.0, 0.0], [0.0, 0.0, 60.48]], "symbols": "Zn Te Te Cd Cd Te Te Zn Zn Te Te Cd Cd Te Te Zn Zn Te Te Cd Cd Te Te Zn Zn Te Te Cd Cd Te Te Zn Zn Te Te Cd Cd Te Te Zn Zn Te Te Cd Cd Te Te Zn Zn Te Te Cd Cd Te Te Zn Zn Te Te Cd Cd Te Te Zn Cl Pb F F Pb Cl Cl Pb F F Pb Cl Cl Pb F F Pb Cl Cl Pb F F Pb Cl Cl Pb F F Pb Cl Cl Pb F F Pb Cl Cl Pb F F Pb Cl Cl Pb F F Pb Cl Cl Pb F F Pb Cl Cl Pb F F Pb Cl Cl Pb F F Pb Cl Cl Pb F F Pb Cl Cl Pb F F Pb Cl Cl Pb F F Pb Cl Cl Pb F F Pb Cl", "substrate_atoms": 64, "positions_from_the_learned_potential_A": [[-6.64, 2.22, 7.06], [-6.64, 4.67, 7.06], [-2.21, 4.21, 7.06], [-8.85, 8.86, 8.84], [-8.85, 4.43, 8.84], [-0.01, 6.64, 10.58], [-8.85, 2.21, 10.58], [-6.65, 2.22, 12.03], [-6.65, 6.65, 12.03], [-6.65, 4.43, 13.5], [-2.22, 4.43, 13.5], [0.0, 0.0, 15.22], [0.0, 4.43, 15.22], [0.0, 6.65, 16.95], [0.0, 2.22, 16.95], [-6.65, 2.22, 18.41], [-6.65, 6.65, 18.41], [-6.65, 4.43, 19.88], [-2.22, 4.43, 19.88], [0.0, 0.0, 21.6], [0.0, 4.43, 21.6], [0.0, 6.65, 23.33], [0.0, 2.22, 23.33], [-6.65, 2.22, 24.79], [-6.65, 6.65, 24.79], [-6.65, 4.43, 26.25], [-2.17, 4.42, 26.24], [-0.06, 8.81, 28.03], [-8.85, 4.28, 28.05], [-0.01, 6.55, 29.76], [-0.04, 2.09, 29.86], [-6.43, 6.68, 29.7], [-2.21, 6.65, 7.06], [-2.21, 0.24, 7.06], [-6.64, 8.64, 7.06], [-4.42, 4.43, 8.84], [-4.42, 8.86, 8.84], [-4.44, 2.21, 10.58], [-4.42, 6.64, 10.58], [-2.22, 6.65, 12.03], [-2.22, 2.22, 12.03], [-2.22, 0.0, 13.5], [-6.65, 0.0, 13.5], [-4.43, 4.43, 15.22], [-4.43, 0.0, 15.22], [-4.43, 2.22, 16.95], [-4.43, 6.65, 16.95], [-2.22, 6.65, 18.41], [-2.22, 2.22, 18.41], [-2.22, 0.0, 19.88], [-6.65, 0.0, 19.88], [-4.43, 4.43, 21.6], [-4.43, 0.0, 21.6], [-4.43, 2.22, 23.33], [-4.43, 6.65, 23.33], [-2.22, 6.65, 24.79], [-2.22, 2.22, 24.79], [-2.22, 0.01, 26.22], [-6.71, 8.86, 26.24], [-4.39, 4.47, 27.96], [-4.46, 0.14, 27.93], [-4.92, 2.31, 29.69], [-3.99, 6.76, 29.63], [-2.51, 2.16, 30.26], [-7.38, 6.55, 53.42], [-6.5, 0.34, 52.26], [-8.28, 8.31, 50.71], [-5.62, 7.43, 50.72], [-7.39, 6.54, 49.17], [-6.5, 0.34, 48.04], [-7.39, 6.54, 45.85], [-6.5, 0.34, 44.73], [-8.28, 8.31, 43.2], [-5.62, 7.43, 43.19], [-7.39, 6.54, 41.66], [-6.5, 0.34, 40.54], [-7.39, 6.54, 38.35], [-6.49, 0.34, 37.24], [-8.27, 8.33, 35.7], [-5.62, 7.42, 35.7], [-7.39, 6.55, 34.15], [-6.5, 0.28, 32.91], [-3.84, 8.32, 53.42], [-2.96, 2.11, 52.26], [-4.73, 1.22, 50.71], [-2.07, 0.34, 50.72], [-3.85, 8.31, 49.17], [-2.96, 2.11, 48.04], [-3.85, 8.31, 45.85], [-2.96, 2.11, 44.73], [-4.73, 1.22, 43.2], [-2.07, 0.34, 43.19], [-3.85, 8.31, 41.66], [-2.96, 2.11, 40.54], [-3.85, 8.31, 38.35], [-2.96, 2.1, 37.22], [-4.72, 1.22, 35.66], [-2.08, 0.35, 35.66], [-3.87, 8.28, 34.16], [-2.84, 2.11, 32.86], [-5.61, 3.0, 53.42], [-4.73, 5.66, 52.26], [-6.5, 4.77, 50.71], [-3.84, 3.88, 50.72], [-5.62, 2.99, 49.17], [-4.73, 5.65, 48.04], [-5.62, 2.99, 45.85], [-4.73, 5.66, 44.73], [-6.5, 4.77, 43.2], [-3.85, 3.88, 43.19], [-5.62, 2.99, 41.66], [-4.73, 5.65, 40.54], [-5.62, 2.99, 38.35], [-4.74, 5.64, 37.26], [-6.5, 4.75, 35.68], [-3.84, 3.86, 35.67], [-5.65, 3.0, 34.13], [-4.76, 5.61, 33.05], [-2.06, 4.77, 53.42], [-1.19, 7.43, 52.26], [-2.96, 6.54, 50.71], [-0.3, 5.66, 50.72], [-2.07, 4.77, 49.17], [-1.19, 7.43, 48.04], [-2.07, 4.77, 45.85], [-1.19, 7.43, 44.73], [-2.96, 6.54, 43.2], [-0.3, 5.65, 43.19], [-2.07, 4.77, 41.66], [-1.19, 7.43, 40.54], [-2.07, 4.77, 38.35], [-1.19, 7.45, 37.25], [-2.97, 6.54, 35.7], [-0.3, 5.66, 35.71], [-2.05, 4.79, 34.22], [-1.24, 7.45, 33.06], [-0.29, 1.23, 53.42], [-8.28, 3.89, 52.26], [-1.19, 3.0, 50.71], [-7.39, 2.11, 50.72], [-0.3, 1.22, 49.17], [-8.28, 3.88, 48.04], [-0.3, 1.22, 45.85], [-8.28, 3.88, 44.73], [-1.19, 3.0, 43.2], [-7.39, 2.11, 43.19], [-0.3, 1.22, 41.66], [-8.28, 3.88, 40.54], [-0.3, 1.22, 38.35], [-8.28, 3.88, 37.25], [-1.18, 2.99, 35.67], [-7.37, 2.11, 35.68], [-0.26, 1.2, 34.12], [-8.23, 3.93, 33.03]], "relaxed_positions_A": [[-6.64, 2.22, 7.06], [-6.64, 4.67, 7.06], [-2.21, 4.21, 7.06], [-8.85, 8.86, 8.84], [-8.85, 4.43, 8.84], [-0.01, 6.64, 10.58], [-8.85, 2.21, 10.58], [-6.65, 2.22, 12.03], [-6.65, 6.65, 12.03], [-6.65, 4.43, 13.5], [-2.22, 4.43, 13.5], [0.0, 0.0, 15.22], [0.0, 4.43, 15.22], [0.0, 6.65, 16.95], [0.0, 2.22, 16.95], [-6.65, 2.22, 18.41], [-6.65, 6.65, 18.41], [-6.65, 4.43, 19.88], [-2.22, 4.43, 19.88], [0.0, 0.0, 21.6], [0.0, 4.43, 21.6], [0.0, 6.65, 23.33], [0.0, 2.22, 23.33], [-6.65, 2.22, 24.79], [-6.65, 6.65, 24.79], [-6.65, 4.43, 26.26], [-2.17, 4.42, 26.26], [-0.05, 8.8, 28.02], [-8.84, 4.29, 28.04], [-0.05, 6.55, 29.77], [0.01, 2.09, 29.85], [-6.45, 6.67, 29.76], [-2.21, 6.65, 7.06], [-2.21, 0.24, 7.06], [-6.64, 8.64, 7.06], [-4.42, 4.43, 8.84], [-4.42, 8.86, 8.84], [-4.44, 2.21, 10.58], [-4.42, 6.64, 10.58], [-2.22, 6.65, 12.03], [-2.22, 2.22, 12.03], [-2.22, 0.0, 13.5], [-6.65, 0.0, 13.5], [-4.43, 4.43, 15.22], [-4.43, 0.0, 15.22], [-4.43, 2.22, 16.95], [-4.43, 6.65, 16.95], [-2.22, 6.65, 18.41], [-2.22, 2.22, 18.41], [-2.22, 0.0, 19.88], [-6.65, 0.0, 19.88], [-4.43, 4.43, 21.6], [-4.43, 0.0, 21.6], [-4.43, 2.22, 23.33], [-4.43, 6.65, 23.33], [-2.22, 6.65, 24.79], [-2.22, 2.22, 24.79], [-2.22, 0.01, 26.24], [-6.7, 8.86, 26.26], [-4.39, 4.48, 27.96], [-4.46, 0.12, 27.93], [-4.89, 2.31, 29.7], [-4.0, 6.76, 29.66], [-2.46, 2.17, 30.17], [-7.37, 6.55, 53.4], [-6.5, 0.34, 52.24], [-8.27, 8.31, 50.69], [-5.61, 7.43, 50.69], [-7.38, 6.54, 49.15], [-6.5, 0.34, 48.02], [-7.38, 6.54, 45.82], [-6.5, 0.34, 44.7], [-8.27, 8.31, 43.17], [-5.61, 7.43, 43.17], [-7.38, 6.54, 41.63], [-6.5, 0.34, 40.52], [-7.38, 6.54, 38.32], [-6.49, 0.34, 37.22], [-8.27, 8.33, 35.69], [-5.61, 7.42, 35.69], [-7.39, 6.55, 34.16], [-6.51, 0.28, 32.94], [-3.83, 8.32, 53.4], [-2.95, 2.12, 52.24], [-4.72, 1.22, 50.69], [-2.07, 0.34, 50.69], [-3.84, 8.31, 49.15], [-2.95, 2.11, 48.02], [-3.84, 8.31, 45.82], [-2.95, 2.11, 44.7], [-4.73, 1.22, 43.17], [-2.07, 0.34, 43.17], [-3.84, 8.31, 41.63], [-2.95, 2.11, 40.52], [-3.84, 8.31, 38.32], [-2.95, 2.1, 37.2], [-4.72, 1.22, 35.66], [-2.07, 0.35, 35.66], [-3.86, 8.3, 34.16], [-2.85, 2.1, 32.92], [-5.6, 3.0, 53.4], [-4.72, 5.66, 52.24], [-6.5, 4.77, 50.69], [-3.84, 3.88, 50.69], [-5.61, 3.0, 49.15], [-4.72, 5.65, 48.02], [-5.61, 3.0, 45.82], [-4.72, 5.66, 44.7], [-6.5, 4.77, 43.17], [-3.84, 3.88, 43.17], [-5.61, 3.0, 41.63], [-4.72, 5.65, 40.52], [-5.61, 3.0, 38.32], [-4.73, 5.64, 37.22], [-6.49, 4.75, 35.68], [-3.83, 3.86, 35.66], [-5.63, 2.99, 34.13], [-4.76, 5.61, 33.08], [-2.06, 4.77, 53.4], [-1.18, 7.43, 52.24], [-2.95, 6.54, 50.69], [-0.29, 5.66, 50.69], [-2.07, 4.77, 49.15], [-1.18, 7.43, 48.02], [-2.07, 4.77, 45.82], [-1.18, 7.43, 44.7], [-2.95, 6.54, 43.17], [-0.29, 5.65, 43.17], [-2.07, 4.77, 41.63], [-1.18, 7.43, 40.52], [-2.07, 4.77, 38.32], [-1.18, 7.44, 37.22], [-2.97, 6.54, 35.69], [-0.31, 5.66, 35.7], [-2.05, 4.79, 34.18], [-1.23, 7.46, 33.09], [-0.29, 1.23, 53.4], [-8.27, 3.89, 52.24], [-1.18, 3.0, 50.69], [-7.38, 2.11, 50.69], [-0.29, 1.22, 49.15], [-8.27, 3.88, 48.02], [-0.29, 1.22, 45.82], [-8.27, 3.88, 44.7], [-1.18, 3.0, 43.17], [-7.38, 2.11, 43.17], [-0.29, 1.22, 41.63], [-8.27, 3.88, 40.52], [-0.29, 1.22, 38.32], [-8.27, 3.88, 37.22], [-1.18, 2.99, 35.67], [-7.37, 2.11, 35.67], [-0.26, 1.21, 34.12], [-8.24, 3.93, 33.05]], "largest_force_eV_per_A": 0.076}, "notes_on_the_results": {"warnings": ["CdZnTe₂'s bare levels, and so the dipole, are those of its partly filled plane, and may be far from a real surface's. So may the line-up, where the crystals hardly bond.", "The joined cell has rearranged, moving an atom of Zn in CdZnTe₂ by 1.4 Å, and another search could end elsewhere.", "Alone, the slab of CdZnTe₂ has rearranged, moving an atom of Zn by 1.4 Å, much as in the joined cell. Its bare levels are that slab's, and the work is measured against it.", "The comparison with measurements had no search of the whole zone, and took every spin–orbit shift from r²SCAN, so it doesn't test how the edges of PbClF are found here."]}, "run_times": ["structure search with the learned potential PET-MAD and D3 (154 atoms): 329 s on 16 vCPUs (AMD EPYC).", "r²SCAN+rVV10 potentials and edges of a bulk crystal in our DFT code, 2 runs (4 to 6 atoms): 5 to 6 s each on 16 vCPUs (AMD EPYC).", "HSE06 band edges of a bulk crystal in our DFT code, 2 runs (4 to 6 atoms): 7 to 8 s each on 16 vCPUs (AMD EPYC).", "r²SCAN+rVV10 relaxation of a slab in our DFT code, 3 runs (64 to 154 atoms): 97 to 554 s each on 16 vCPUs (Intel Xeon).", "r²SCAN+rVV10 single point of a slab in our DFT code (154 atoms): 246 s on 60 vCPUs (Intel Xeon).", "r²SCAN+rVV10 single point of a slab in our DFT code, 2 runs (64 to 90 atoms): 116 to 142 s each on 16 vCPUs (AMD EPYC, Intel Xeon).", "HSE06 band edges of CdZnTe₂, at listed points and over the zone, in our DFT code (4 atoms): 14 s on 16 vCPUs (Intel Xeon).", "HSE06 band edges of PbClF, at listed points and over the zone, in our DFT code (6 atoms): 9 s on 16 vCPUs (AMD EPYC).", "HSE06 band edges of PbClF over the zone, without and with spin–orbit coupling, each started from r²SCAN, in our DFT code (6 atoms): 44 s on 16 vCPUs (Intel Xeon)."]}